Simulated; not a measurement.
{"reaction": "AlHCl2 + SiH4 → AlH2Cl + SiH3Cl", "what": "Exchange of ligands in the gas: Cl on Al changes places with H on the Si of SiH4.", "about": "One reaction of two uncharged molecules in the gas. The first is a precursor for atomic layer or chemical vapour deposition, a fragment of one or the product of its earlier exchanges, and the other a co-reactant, etchant, by-product or radical that it may meet. Such reactions run where doses overlap, and are only analogues of those on a surface. The reaction was listed by rule, so the same pair may react faster in another way, and its molecules may never have been made. Each is taken as a monomer, though some, such as BH3 and many of Al's, dimerise. Formulas show which atoms are joined, and no multiple bonds.", "method": {"program": "PySCF 2.15.1, in Gaussian basis sets with density fitting. Elements beyond Kr have scalar-relativistic core potentials, and lighter ones no relativity.", "search": "The learned potential OrbMol-v2 searched each molecule's shapes, conformers and spins. It sought the path from random guesses with the bonds half made, and by drawing the free molecules together, and followed each saddle down on both sides. Isomers of one complex are taken to interconvert freely.", "structures": "The lowest few forms of each molecule and the lowest path's saddles were relaxed in ωB97X-D3(BJ), in def2-TZVP with def2-SVP on C and H. So were that path's intermediates, and the reactants' complex and the deepest one where the potential binds them by over 34 kJ/mol, in one whole spin. That functional also gave the harmonic vibrations (by finite differences), the dipoles, the Mayer bond orders and the Hirshfeld charges, whose free atoms are spherical, spin-restricted Hartree–Fock ones.", "energies": "Single points on those structures in def2-TZVPD, with no counterpoise correction. ωB97M-V is the main method, and each molecule has the spin that is lowest in it. Open shells are unrestricted, and so is a singlet saddle, pair's complex or molecule with a partly filled d shell, where ωB97X-D3(BJ) finds that lower. Those states were tested for stability only in that functional, from which the others start. The d⁰ molecules of Cr, Ru and Os were tested too, unless a doubt says otherwise, but are taken as open shells only where all four functionals prefer that by 8 kJ/mol or more, since exact exchange favours it. Other singlet molecules are restricted and untested. r²SCAN has no exact exchange, and usually puts barriers too low. Spin–orbit coupling is left out, but for the levels of free O, OH and halogen atoms, which are from separate first-order PBE0 runs in our DFT code.", "CCSD(T)": "On restricted Hartree–Fock orbitals with a frozen core, in def2-TZVPP, plus MP2's change on going to def2-QZVPP. It isn't extrapolated to a complete basis. Transition metals' outer s and p shells, and the d shells of Ga to Br and In to I, are correlated in these valence bases with no counterpoise correction, which overbinds their saddles and complexes (by up to 26 kJ/mol, or 39%, in a few tests in MP2).", "thermal_terms": "Ideal gases at 1 bar, of rigid rotors with unscaled harmonic vibrations, each in one conformer. The entropy of modes under about 100 cm⁻¹ is damped by Grimme's formula. All the methods share these terms.", "rates": "Transition-state theory from the free reactants over each saddle, with Eckart's tunnelling. That is in series with their meeting, as hard spheres 5 Å across, and with the products' parting, by detailed balance with such a meeting (or for a single product, with its falling apart at kT/h). They're forward rates, in the limit of high pressure, with any complex in a steady state. An error of 10 kJ/mol changes one eightfold at 300 °C. The shared entropies' error can be tenfold too, and isn't in the spread."}, "known_errors": ["Against measurements on small molecules, ωB97M-V missed three of our five marks. Its reaction enthalpies are off by 7 kJ/mol on average (8%) in 27 cases with no transition metal, which passed, and by 20 (24%) in 14 with one, which missed. Its 16 rates of abstraction are off threefold on average, which passed. Its 12 other rates are off twentyfold, and their changes between like cases by 106%, which missed. The worst are its only two of transition metals: Ti(NMe2)4 with NH3 is ten million times too slow, for no known reason, and Fe(CO)4 with H2, which changes spin, 20,000 times too fast. Its 20 activation energies are off by 7 kJ/mol (42%), which missed. In that order CCSD(T), which lacks that Ti case, is off by 6%, 16%, elevenfold, eightfold and 21%. Four more cases have no calculated rate. Nearly all the rates are of silanes and germanes, and none is of Mo, W, Ru, Rh or Ir, nor of an exchange between centres, a silylation, an addition to an oxo or a transfer of O.", "In 47 random cases with a rate, most of them small, a separate search from other random starts gave one over ten times higher in 1 (2%), by 300,000 times, and over ten times lower in 2.", "DFT refines only the potential's lowest saddle for a stage, unless that fails. "], "molecules": {"AlHCl2": {"spin": "singlet", "reacting_bonds": ["Al–Cl 2.08 Å, order 1.23"], "charges_e": ["Al +0.54"], "dipole_D": 1.08, "symmetry_number": 2}, "SiH4": {"spin": "singlet", "reacting_bonds": ["Si–H 1.48 Å, order 0.96"], "charges_e": ["Si +0.29"], "dipole_D": 0.0, "symmetry_number": 12}, "AlH2Cl": {"spin": "singlet", "reacting_bonds": ["Al–H 1.57 Å, order 0.95"], "charges_e": ["Al +0.52"], "dipole_D": 1.3, "symmetry_number": 2}, "SiH3Cl": {"spin": "singlet", "reacting_bonds": ["Si–Cl 2.05 Å, order 1.13"], "charges_e": ["Si +0.34"], "dipole_D": 1.34, "symmetry_number": 3}}, "reaction_enthalpy_at_298_K_kJ_mol": {"ωB97M-V": 70.0, "PW6B95-D3(BJ)": 70.8, "PBE0-D3(BJ)": 70.2, "r²SCAN-D4": 74.2, "CCSD(T)": 73.0, "range": "4.2 kJ/mol, 6% of their mean size", "signs": "agree"}, "of_which_zero_point_kJ_mol": -1.0, "reaction_entropy_at_298_K_J_mol_K": 10.8, "ωB97M-V_reaction_free_energy_at_1_bar_kJ_mol": {"100 °C": 65.9, "200 °C": 64.8, "300 °C": 63.6, "400 °C": 62.5}, "paths": [{"whole_spin": "singlet", "tries": 192, "path": "The lowest found. A lower one may exist.", "stages": [{"saddle_between": "the reactants' complex and the products' complex, by descents in DFT", "imaginary_mode_cm-1": "276i", "enthalpy_over_the_free_reactants_at_298_K_kJ_mol": {"ωB97M-V": 76.4, "PW6B95-D3(BJ)": 67.5, "PBE0-D3(BJ)": 63.5, "r²SCAN-D4": 66.9, "CCSD(T)": 82.2, "range": "18.7 kJ/mol, 26% of their mean size", "signs": "agree"}, "of_which_zero_point_kJ_mol": 7.5, "entropy_at_298_K_J_mol_K": -137.9, "parting": ["Al–Cl 2.24 Å, order 0.71", "Si–H 1.73 Å, order 0.45"], "forming": ["Al–H 1.66 Å, order 0.48", "Si–Cl 2.37 Å, order 0.59"], "other_bonds_between_the_two": ["Al–Si 2.90 Å, order 0.20"], "charge_on_the_first_reactants_atoms_e": -0.02, "structure_Å": "Al 0.00 0.00 0.00; Cl 0.42 -1.38 1.71; Cl 0.00 1.99 0.67; H -1.08 -0.56 -0.99; Si 2.55 -1.21 0.67; H 3.16 0.09 1.02; H 3.06 -1.85 -0.57; H 1.55 -0.39 -0.47; H 2.94 -2.18 1.73"}], "lowest_complexes_found": [{"what": "the products' complex", "enthalpy_over_the_free_reactants_at_298_K_kJ_mol": {"ωB97M-V": 33.3, "PW6B95-D3(BJ)": 32.1, "PBE0-D3(BJ)": 31.6, "r²SCAN-D4": 37.4, "range": "5.8 kJ/mol, 17% of their mean size", "signs": "agree"}, "entropy_at_298_K_J_mol_K": -124.5, "parting": ["Al–Cl 2.49 Å, order 0.37", "Si–H 3.73 Å, order 0.00"], "forming": ["Al–H 1.58 Å, order 0.96", "Si–Cl 2.11 Å, order 0.93"], "charge_on_the_first_reactants_atoms_e": -0.04}]}], "rates": {"°C": [100, 200, 300, 400], "log10_rate_constant_cm3_per_molecule_and_s": {"ωB97M-V": [-24.3, -21.9, -20.3, -19.2], "PW6B95-D3(BJ)": [-23.1, -21.0, -19.5, -18.5], "PBE0-D3(BJ)": [-22.5, -20.5, -19.2, -18.2], "r²SCAN-D4": [-23.0, -20.9, -19.5, -18.4], "CCSD(T)": [-25.1, -22.6, -20.9, -19.6], "range": [2.6, 2.1, 1.7, 1.4]}, "ωB97M-V_log10_chance_per_collision": [-15.0, -12.6, -11.1, -10.0], "ωB97M-V_limited_at_300_°C_by": "a saddle", "ωB97M-V_tunnelling_factor_at_the_highest_saddle": [1.0, 1.0, 1.0, 1.0]}, "run_times": ["search over shapes, conformers and spins, with the learned potential OrbMol-v2, 4 runs (4 to 5 atoms): 12 to 14 s each on 4 vCPUs (AMD EPYC, Intel Xeon).", "ωB97X-D3(BJ) relaxations and vibrations, and single points in four functionals, in PySCF, 4 runs (4 to 5 atoms): 24 to 53 s each on 4 vCPUs (AMD EPYC).", "search for a reaction's path, with the learned potential OrbMol-v2, 2 runs (9 atoms): 178 to 363 s each on 16 vCPUs (AMD EPYC).", "ωB97X-D3(BJ) saddle search and vibrations, and single points in four functionals, in PySCF (9 atoms): 412 s on 8 vCPUs (AMD EPYC).", "ωB97X-D3(BJ) relaxation of a complex, its vibrations, and single points in four functionals, in PySCF (9 atoms): 195 s on 8 vCPUs (AMD EPYC).", "CCSD(T) in a triple-zeta basis, and MP2 in that and a quadruple-zeta one, in PySCF (9 atoms): 288 s on 8 vCPUs (AMD EPYC).", "CCSD(T) in a triple-zeta basis, and MP2 in that and a quadruple-zeta one, in PySCF, 4 runs (4 to 5 atoms): 17 to 38 s each on 4 vCPUs (AMD EPYC)."]}